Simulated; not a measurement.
{"reaction": "Ir(EtCp)(cod) + OH → Ir(cyclo[C(CH2CH2)CHCHCHCH])(cod) + H2O", "what": "Abstraction in the gas: OH takes H from C.", "abbreviations": {"EtCp": "ethylcyclopentadienyl, C7H9", "cod": "1,5-cyclooctadiene, C8H12"}, "about": "One reaction of two uncharged molecules in the gas. The first is a precursor for atomic layer or chemical vapour deposition, a fragment of one or the product of its earlier exchanges, and the other a co-reactant, etchant, by-product or radical that it may meet. Such reactions run where doses overlap, and are only analogues of those on a surface. The reaction was listed by rule, so the same pair may react faster in another way, and its molecules may never have been made. Each is taken as a monomer, though some, such as BH3 and many of Al's, dimerise. Formulas show which atoms are joined, and no multiple bonds.", "method": {"program": "PySCF 2.15.1, in Gaussian basis sets with density fitting. Elements beyond Kr have scalar-relativistic core potentials, and lighter ones no relativity.", "search": "The learned potential OrbMol-v2 searched each molecule's shapes, conformers and spins. It sought the path from random guesses with the bonds half made, and by drawing the free molecules together, and followed each saddle down on both sides. Isomers of one complex are taken to interconvert freely.", "structures": "The lowest few forms of each molecule and the lowest path's saddles were relaxed in ωB97X-D3(BJ), in def2-TZVP with def2-SVP on C and H. So were that path's intermediates, and the reactants' complex and the deepest one where the potential binds them by over 34 kJ/mol, in one whole spin. That functional also gave the harmonic vibrations (by finite differences), the dipoles, the Mayer bond orders and the Hirshfeld charges, whose free atoms are spherical, spin-restricted Hartree–Fock ones.", "energies": "Single points on those structures in def2-TZVPD, with no counterpoise correction. ωB97M-V is the main method, and each molecule has the spin that is lowest in it. Open shells are unrestricted, and so is a singlet saddle, pair's complex or molecule with a partly filled d shell, where ωB97X-D3(BJ) finds that lower. Those states were tested for stability only in that functional, from which the others start. The d⁰ molecules of Cr, Ru and Os were tested too, unless a doubt says otherwise, but are taken as open shells only where all four functionals prefer that by 8 kJ/mol or more, since exact exchange favours it. Other singlet molecules are restricted and untested. r²SCAN has no exact exchange, and usually puts barriers too low. Spin–orbit coupling is left out, but for the levels of free O, OH and halogen atoms, which are from separate first-order PBE0 runs in our DFT code.", "thermal_terms": "Ideal gases at 1 bar, of rigid rotors with unscaled harmonic vibrations, each in one conformer. The entropy of modes under about 100 cm⁻¹ is damped by Grimme's formula. All the methods share these terms.", "rates": "Transition-state theory from the free reactants over each saddle, with Eckart's tunnelling. That is in series with their meeting, as hard spheres 5 Å across, and with the products' parting, by detailed balance with such a meeting (or for a single product, with its falling apart at kT/h). They're forward rates, in the limit of high pressure, with any complex in a steady state. An error of 10 kJ/mol changes one eightfold at 300 °C. The shared entropies' error can be tenfold too, and isn't in the spread."}, "known_errors": ["Against measurements on small molecules, ωB97M-V missed three of our five marks. Its reaction enthalpies are off by 7 kJ/mol on average (8%) in 27 cases with no transition metal, which passed, and by 20 (24%) in 14 with one, which missed. Its 16 rates of abstraction are off threefold on average, which passed. Its 12 other rates are off twentyfold, and their changes between like cases by 106%, which missed. The worst are its only two of transition metals: Ti(NMe2)4 with NH3 is ten million times too slow, for no known reason, and Fe(CO)4 with H2, which changes spin, 20,000 times too fast. Its 20 activation energies are off by 7 kJ/mol (42%), which missed. In that order CCSD(T), which lacks that Ti case, is off by 6%, 16%, elevenfold, eightfold and 21%. Four more cases have no calculated rate. Nearly all the rates are of silanes and germanes, and none is of Mo, W, Ru, Rh or Ir, nor of an exchange between centres, a silylation, an addition to an oxo or a transfer of O.", "In 47 random cases with a rate, most of them small, a separate search from other random starts gave one over ten times higher in 1 (2%), by 300,000 times, and over ten times lower in 2.", "DFT refines only the potential's lowest saddle for a stage, unless that fails. "], "molecules": {"Ir(EtCp)(cod)": {"spin": "singlet", "reacting_bonds": ["C–H 1.10 Å, order 0.97"], "charges_e": ["Ir +0.19", "C -0.12"], "dipole_D": 1.19, "symmetry_number": 1}, "OH": {"spin": "doublet", "dipole_D": 1.75, "symmetry_number": 1}, "Ir(cyclo[C(CH2CH2)CHCHCHCH])(cod)": {"spin": "doublet", "charges_e": ["Ir +0.19"], "dipole_D": 1.15, "symmetry_number": 1}, "H2O": {"spin": "singlet", "reacting_bonds": ["O–H 0.96 Å, order 1.00"], "dipole_D": 2.05, "symmetry_number": 2}}, "reaction_enthalpy_at_298_K_kJ_mol": {"ωB97M-V": -66.2, "PW6B95-D3(BJ)": -65.8, "PBE0-D3(BJ)": -69.2, "r²SCAN-D4": -76.0, "range": "10.2 kJ/mol, 15% of their mean size", "signs": "agree"}, "of_which_zero_point_kJ_mol": -6.0, "reaction_entropy_at_298_K_J_mol_K": 13.1, "ωB97M-V_reaction_free_energy_at_1_bar_kJ_mol": {"100 °C": -71.2, "200 °C": -72.9, "300 °C": -74.6, "400 °C": -76.4}, "paths": [{"whole_spin": "doublet", "tries": 224, "path": "The lowest found. A lower one may exist.", "stages": [{"saddle_between": "the reactants' complex and the products' complex, by descents in DFT", "imaginary_mode_cm-1": "1191i", "enthalpy_over_the_free_reactants_at_298_K_kJ_mol": {"ωB97M-V": -16.1, "PW6B95-D3(BJ)": -24.9, "PBE0-D3(BJ)": -29.7, "r²SCAN-D4": -43.3, "range": "27.2 kJ/mol, 95% of their mean size", "signs": "agree"}, "of_which_zero_point_kJ_mol": -5.1, "entropy_at_298_K_J_mol_K": -152.3, "parting": ["C–H 1.23 Å, order 0.67"], "forming": ["O–H 1.30 Å, order 0.41"], "charge_on_the_first_reactants_atoms_e": 0.14, "spin_on_them": 0.41, "structure_Å": "Ir 0.00 0.00 0.00; C 2.71 -3.12 0.46; H 2.92 -4.14 0.13; H 2.81 -2.46 -0.58; H 3.52 -2.73 1.09; C 1.33 -2.95 1.06; H 1.27 -3.56 1.98; H 0.56 -3.37 0.38; C 0.95 -1.53 1.41; C 1.78 -0.37 1.35; H 2.81 -0.34 1.01; C 1.00 0.75 1.80; H 1.36 1.78 1.90; C -0.29 0.27 2.21; H -1.09 0.87 2.65; C -0.33 -1.12 1.92; H -1.17 -1.79 2.09; C -0.46 -1.11 -1.74; H -0.15 -2.16 -1.63; C -1.66 -0.74 -1.04; H -2.16 -1.55 -0.48; C -2.61 0.34 -1.51; H -3.34 0.51 -0.70; H -3.20 0.00 -2.39; C -1.87 1.66 -1.80; H -2.53 2.51 -1.59; H -1.62 1.74 -2.87; C -0.60 1.77 -0.96; H -0.60 2.61 -0.25; C 0.68 1.35 -1.46; H 1.55 1.92 -1.10; C 0.87 0.75 -2.84; H 1.92 0.44 -2.93; H 0.71 1.52 -3.62; C -0.05 -0.47 -3.06; H -0.95 -0.18 -3.63; H 0.48 -1.21 -3.68; O 2.80 -1.64 -1.58; H 2.05 -1.09 -1.27"}], "lowest_complexes_found": [{"what": "the reactants' complex", "enthalpy_over_the_free_reactants_at_298_K_kJ_mol": {"signs": "agree"}, "entropy_at_298_K_J_mol_K": -133.2, "parting": ["C–H 1.10 Å, order 0.97"], "forming": ["O–H 2.55 Å, order 0.00"], "other_bonds_between_the_two": ["Ir–O 2.18 Å, order 0.67"], "charge_on_the_first_reactants_atoms_e": 0.3, "spin_on_them": 0.8}]}], "rates": {"°C": [100, 200, 300, 400], "log10_rate_constant_cm3_per_molecule_and_s": {"ωB97M-V": [-12.1, -12.4, -12.6, -12.7], "PW6B95-D3(BJ)": [-10.9, -11.4, -11.8, -12.0], "PBE0-D3(BJ)": [-10.3, -10.9, -11.3, -11.6], "r²SCAN-D4": [-9.3, -9.6, -10.1, -10.6], "range": [2.8, 2.8, 2.5, 2.1]}, "ωB97M-V_log10_chance_per_collision": [-2.9, -3.2, -3.4, -3.5], "ωB97M-V_limited_at_300_°C_by": "a saddle", "ωB97M-V_tunnelling_factor_at_the_highest_saddle": [1.0, 1.0, 1.0, 1.0]}, "doubts": ["Some of these results are doubtful; see the notes after them."], "notes_on_the_results": {"doubts": ["Its highest saddle lies below the free reactants in electronic energy, where transition-state theory overstates the rate. No barrier was sought on the way into the complex before it."]}, "run_times": ["search over shapes, conformers and spins, with the learned potential OrbMol-v2, 2 runs (36 to 37 atoms): 278 to 293 s each on 16 vCPUs (AMD EPYC).", "ωB97X-D3(BJ) relaxations and vibrations, and single points in four functionals, in PySCF, 2 runs (36 to 37 atoms): 11,325 to 11,503 s each on 16 vCPUs (AMD EPYC).", "search over shapes, conformers and spins, with the learned potential OrbMol-v2, 2 runs (2 to 3 atoms): 9 to 13 s each on 4 vCPUs (Intel Xeon).", "ωB97X-D3(BJ) relaxations and vibrations, and single points in four functionals, in PySCF, 2 runs (2 to 3 atoms): 7 to 18 s each on 4 vCPUs (AMD EPYC).", "search for a reaction's path, with the learned potential OrbMol-v2, 2 runs (39 atoms): 2,088 to 2,226 s each on 16 vCPUs (AMD EPYC).", "ωB97X-D3(BJ) saddle search and vibrations, and single points in four functionals, in PySCF (39 atoms): 24,070 s on 16 vCPUs (AMD EPYC).", "ωB97X-D3(BJ) relaxation of a complex, its vibrations, and single points in four functionals, in PySCF (39 atoms): 18,106 s on 16 vCPUs (Intel Xeon)."]}